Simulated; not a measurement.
{"series": "Core-level shifts of the host's atoms around an interstitial guest next to a vacancy of Ge in quartz-type GeO₂", "what_changes": "the guest and the charge, and with them at times the shape or the kind of site", "about": "These values are gathered from the members' own records, and the series may have further members that aren't given here. A pair of members is compared in the methods that have both. The methods disagree on it if two put it in opposite orders, each by more than any stated margin, and it's otherwise too close to tell if one is within that margin. Signs are counted likewise. A percentage is null where the mean size is within the margin. Agreement between methods doesn't show that they're right.", "quantities": [{"quantity": "the O 1s shift of any O that is bonded to H, or else of the defect's own O, or else of the one whose bonds it changes most, or if our count of bonds finds none, of the one within 5.5 Å that has the largest initial-state shift, against its own site in the perfect crystal (or, if it's on none, the mean of the sites), in eV", "methods_and_checks": ["Each is a ΔSCF shift in VASP, with a whole core hole, on r²SCAN's structure in a cell of 126 sites, and is positive for a higher binding energy. A small v is a vacancy. This method missed its lab check: r²SCAN's shifts of hosts' atoms were a mean 56% off those measured for the same bonds at surfaces, at interfaces and in films, mostly too large at charged defects and too small at neutral ones, and its shifts of guests were 89% off. That of Si–H in silicon had the wrong sign, and no metal's line was checked."], "members": [{"member": "v_Ge–H_i(-1)", "note": "The O is on or near a site of its own, 1.0 Å from the nearest part of the defect, and has 1 H at 1.02 Å and 1 Ge at 1.72 Å. Another O's initial-state shift in r²SCAN is the other way, +0.93 eV against this one's -1.69.", "r²SCAN": -1.39, "HSE06": -1.44, "PBEsol": -1.39}, {"member": "v_Ge–H_i(-3)", "note": "The O is on or near a site of its own, 1.1 Å from the nearest part of the defect, and has 1 H at 1.06 Å and 1 Ge at 1.72 Å. In r²SCAN the core levels of the atoms far from v_Ge–H_i(-3) scatter by 0.18 eV, so its alignment is less sure, and any error in that moves all its shifts alike.", "r²SCAN": -2.35, "HSE06": -2.42, "PBEsol": -2.33}], "agreement": {"margin": 0.1, "all methods": {"on_each_member's_sign": {"agree": 2, "disagree": 0}, "on_each_pair's_order": {"agree": 1, "disagree": 0}}, "HSE06 against r²SCAN": {"on_each_member's_sign": {"agree": 2, "disagree": 0}, "on_each_pair's_order": {"agree": 1, "disagree": 0}, "mean_difference": -0.06, "mean_absolute_difference_as_percent_of_the_mean_size": 3.2, "mean_absolute_difference_in_changes_between_members_as_percent_of_their_mean_size": 2.1}, "PBEsol against r²SCAN": {"on_each_member's_sign": {"agree": 2, "disagree": 0}, "on_each_pair's_order": {"agree": 1, "disagree": 0}, "mean_difference": 0.01, "mean_absolute_difference_as_percent_of_the_mean_size": 0.5, "mean_absolute_difference_in_changes_between_members_as_percent_of_their_mean_size": 2.1}}}, {"quantity": "the Ge 2p shift of the defect's own Ge, or else of the one whose bonds it changes most, or if our count of bonds finds none, of the one within 5.5 Å that has the largest initial-state shift, against its own site in the perfect crystal (or, if it's on none, the mean of the sites), in eV", "methods_and_checks": ["Each is a ΔSCF shift in VASP, with a whole core hole, on r²SCAN's structure in a cell of 126 sites, and is positive for a higher binding energy. A small v is a vacancy. This method missed its lab check: r²SCAN's shifts of hosts' atoms were a mean 56% off those measured for the same bonds at surfaces, at interfaces and in films, mostly too large at charged defects and too small at neutral ones, and its shifts of guests were 89% off. That of Si–H in silicon had the wrong sign, and no metal's line was checked."], "members": [{"member": "v_Ge–H_i(-1)", "note": "The Ge is on or near a site of its own, 2.9 Å from the nearest part of the defect, and has 4 O at 1.68 to 1.81 Å. It was chosen for its initial-state shift.", "r²SCAN": -1.63, "HSE06": -1.68, "PBEsol": -1.58}, {"member": "v_Ge–H_i(-3)", "note": "The Ge is on or near a site of its own, 1.9 Å from the nearest part of the defect, and has 5 O at 1.78 to 1.92 Å and 1 Ge at 2.69 Å. In r²SCAN the core levels of the atoms far from v_Ge–H_i(-3) scatter by 0.18 eV, so its alignment is less sure, and any error in that moves all its shifts alike.", "r²SCAN": -2.03, "HSE06": -2.06, "PBEsol": -2.03}], "agreement": {"margin": 0.1, "all methods": {"on_each_member's_sign": {"agree": 2, "disagree": 0}, "on_each_pair's_order": {"agree": 1, "disagree": 0}}, "HSE06 against r²SCAN": {"on_each_member's_sign": {"agree": 2, "disagree": 0}, "on_each_pair's_order": {"agree": 1, "disagree": 0}, "mean_difference": -0.04, "mean_absolute_difference_as_percent_of_the_mean_size": 2.2, "mean_absolute_difference_in_changes_between_members_as_percent_of_their_mean_size": 5.0}, "PBEsol against r²SCAN": {"on_each_member's_sign": {"agree": 2, "disagree": 0}, "on_each_pair's_order": {"agree": 1, "disagree": 0}, "mean_difference": 0.025, "mean_absolute_difference_as_percent_of_the_mean_size": 1.4, "mean_absolute_difference_in_changes_between_members_as_percent_of_their_mean_size": 12.5}}}]}